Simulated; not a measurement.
{"material": "Fm-3m MgSe(100) on I-42d AgAlTe₂(101)", "family": "junctions of semiconductors and insulators", "design": {"substrate": "AgAlTe2", "film": "MgSe", "fit": 1}, "method": "One abrupt interface between two stoichiometric slabs in vacuum, at 0 K, with the film strained to the substrate. Indices are on the axes of each space group's standard setting. Each crystal was relaxed beforehand in r²SCAN+rVV10 in VASP. The learned potential PET-MAD ranked its faces and endings, and with D3 chose the arrangement, and but for magnetic metals and some other magnets set the film's thinning and inner displacements and each slab's far face, which DFT holds as they are. r²SCAN+rVV10 in our DFT code (PAW, 480 eV, dipole correction) relaxed up to 6 Å on each side of the interface, and the same atoms of each slab alone, for up to three pairs of endings. The values are those of the pair with the highest work of separation less the cost of its two cuts, which is the potential's less what the bare slabs gain in DFT. Band edges are those of the unstrained bulk crystals in HSE06, plus any spin–orbit shift from r²SCAN in VASP, lined up by the atoms' potentials in each slab's middle, and followed to the interface along any field there.", "check_against_measurements": {"summary": "The valence offsets were compared with published measurements on 103 pairs, whatever face was measured, and the conduction offsets on 40, many of them derived from measured gaps. They were 0.91 and 0.93 eV off (root mean square). Half of the valence offsets were within 0.38 eV, but 19 missed by over 1 eV, and the worst by 3.9 eV. Sorted afterwards, those with a face that is said to be made neutral by a partly filled plane, or with a warning of a field, did no better than predicting no change, and those with a gap of over 6 eV were about 1.2 eV off. The work and the dipole are unchecked. About a fifth of the library was added after this comparison: most of its magnets, ordered alloys and semimetals, every crystal of over 24 atoms, and those with Pr, Nd or a noble gas.", "properties": {"valence offset": {"bar": "missed, with a mean error in a change of 0.92 eV, against a bar of 0.35 and 1.76 for predicting no change", "least_change_taken_as_resolved": "0.95 eV"}, "conduction offset": {"bar": "missed, with a mean error in a change of 0.70 eV, against a bar of 0.35 and 1.42 for predicting no change", "least_change_taken_as_resolved": "0.95 eV"}}}, "known_limit": "Our DFT code often warns that a k-mesh, which is shifted off Γ, lacks the crystal's symmetry. For 107 bulk crystals with that warning, the HSE06 gaps were within 0.1 eV of VASP's. Its effect on the slabs is untested.", "warnings": ["Nothing tests how far the two crystals would react in time, or whether this interface could be grown. Other faces, endings or oxygen contents can give very different values."], "caution": "Some of these results are doubtful; see the notes after them.", "substrate": {"formula": "AgAlTe2", "space_group": "I-42d", "lattice_lengths_A": [6.338, 6.338, 12.03], "face": "(101)", "cells_in_the_ending": 1, "outer_planes_before_relaxing": "Ag, Te at 0.7 Å, Ag at 1.4 Å, Te at 2.2 Å", "on_the_relaxed_bare_face": "each element's outermost atom lies at a depth of 0.0 Å for Te, 0.7 Å for Ag and 2.3 Å for Al", "hse06_gap_eV": 1.96, "r2scan_rvv10_gap_without_spin_orbit_coupling_eV": 1.71, "spin_orbit_coupling_included": true, "bare_ionisation_energy_eV": 5.44, "bare_electron_affinity_eV": 3.47}, "film": {"formula": "MgSe", "space_group": "Fm-3m", "lattice_lengths_A": [5.451, 5.451, 5.451], "face": "(100)", "cells_in_the_ending": 1, "outer_planes_before_relaxing": "MgSe, MgSe at 2.7 Å", "on_the_relaxed_bare_face": "each element's outermost atom lies at a depth of 0.0 Å for Se and 0.2 Å for Mg", "note": "The lattice lengths are the unstrained crystal's, and the bare levels the strained film's.", "hse06_gap_eV": 2.54, "r2scan_rvv10_gap_without_spin_orbit_coupling_eV": 2.47, "spin_orbit_coupling_included": true, "bare_ionisation_energy_eV": 5.52, "bare_electron_affinity_eV": 2.98}, "fit": "9 cells of MgSe(100) on 3 of AgAlTe₂(101), with [01-2] along [1-3-1], in 129.3 Å² and 222 atoms; the film is strained by +1.1% and −4.4% in the plane and +1.1% along its normal", "values": {"valence_offset_eV": -0.47, "conduction_offset_eV": 0.1, "work_of_separation_J_per_m2": 0.26, "shortest_distance_across_A": 2.76, "interface_dipole_eV": -0.39, "alignment": "between types I and II, as the two conduction edges are nearly level"}, "standard_errors": {"valence_offset_eV": 0.28, "conduction_offset_eV": 0.28, "interface_dipole_eV": 0.34, "shortest_distance_across_A": 0.12}, "definitions": {"valence_offset_eV": "The film's valence edge less the substrate's.", "conduction_offset_eV": "The film's conduction edge less the substrate's.", "work_of_separation_J_per_m2": "The energy to part the interface into two relaxed slabs, with the film still strained.", "shortest_distance_across_A": "The shortest distance between an atom of the substrate and one of the film.", "interface_dipole_eV": "How far joining raises the film's levels against the substrate's, from where a common vacuum level puts them.", "standard_errors": "Rough allowances for tied endings, a field in a slab, charge in r²SCAN's bands or a semimetal's gap on the k-mesh. They aren't statistical, and leave out the method's own error."}, "search": ["the learned potential PET-MAD, with D3's dispersion, relaxed 32 placings of 2 pairs of endings, and has a work of separation of 0.28 J/m² for this one", "AgAlTe₂ ends, before relaxing and in one cell of its face, in Ag, Te at 0.7 Å, Ag at 1.4 Å, Te at 2.2 Å", "MgSe ends, before relaxing and in one cell of its face, in MgSe, MgSe at 2.7 Å"], "other_endings": ["in the same DFT with AgAlTe₂ ending in Te, Al at 0.6 Å, Te at 1.3 Å, Al at 2.0 Å, which ranks 0.01 J/m² behind: valence offset −1.04 eV, conduction offset −0.46 eV, dipole −1.06 eV and work of separation 0.25 J/m², with a bare ionisation energy of 5.55 eV for AgAlTe₂ and Se–Al nearest across (its joined cell's furthest atom, of Al, moved 0.90 Å)", "another pair of endings ties with the first, in this ranking or in the potential's alone, so its values could have come first"], "bonding": "shortest distance across 2.76 Å (Se–Ag, the film's atom first); contacts within 1.17 times their covalent radii and 0.7 Å of both atoms' shortest: Se–Ag 2.3 per nm² at 2.76–2.84 Å, Mg–Te 1.5 per nm² at 3.04–3.10 Å, Mg–Ag 0.8 per nm² at 3.32 Å", "structure": {"cell_A": [[9.507, 6.799, 0.0], [-9.507, 6.799, 0.0], [0.0, 0.0, 53.76]], "symbols": "Te Al Te Al Te Ag Te Ag Te Al Te Al Te Ag Te Ag Te Al Te Al Te Ag Te Ag Te Al Te Al Te Ag Te Ag Te Al Te Al Te Ag Te Ag Te Al Te Al Te Ag Te Ag Te Al Te Al Te Ag Te Ag Te Al Te Al Te Ag Te Ag Te Al Te Al Te Ag Te Ag Te Al Te Al Te Ag Te Ag Te Al Te Al Te Ag Te Ag Te Al Te Al Te Ag Te Ag Mg Se Mg Se Mg Se Mg Se Mg Se Mg Se Mg Se Mg Se Mg Se Mg Se Mg Se Mg Se Mg Se Mg Se Mg Se Mg Se Mg Se Mg Se Mg Se Mg Se Mg Se Mg Se Mg Se Mg Se Mg Se Mg Se Mg Se Mg Se Mg Se Mg Se Mg Se Mg Se Mg Se Mg Se Mg Se Mg Se Mg Se Mg Se Mg Se Mg Se Mg Se Mg Se Mg Se Mg Se Mg Se Mg Se Mg Se Mg Se Mg Se Mg Se Mg Se Mg Se Mg Se Mg Se Mg Se Mg Se Mg Se Mg Se Mg Se Mg Se Mg Se Mg Se Mg Se", "substrate_atoms": 96, "positions_from_the_learned_potential_A": [[-1.51, 7.98, 6.58], [-0.42, 9.89, 7.83], [-4.7, 5.38, 7.54], [3.17, 7.31, 8.46], [1.71, 9.44, 9.19], [-6.19, 4.86, 9.83], [-1.74, 6.78, 10.61], [-0.02, 8.86, 11.28], [-4.75, 4.2, 12.13], [-0.0, 13.01, 12.71], [1.71, 8.28, 13.42], [3.17, 10.35, 14.12], [1.58, 12.36, 14.7], [-0.0, 7.69, 15.52], [-1.71, 9.76, 16.22], [-0.0, 11.83, 16.92], [1.58, 7.16, 17.73], [3.17, 9.17, 18.32], [1.71, 11.24, 19.02], [-6.34, 6.51, 19.72], [-1.58, 8.51, 20.31], [-0.0, 10.64, 21.13], [-4.88, 5.91, 21.83], [3.17, 7.98, 22.53], [1.59, 10.11, 23.34], [-6.32, 5.28, 23.95], [-1.43, 7.45, 24.65], [0.11, 9.48, 25.42], [-4.76, 4.71, 25.99], [-3.53, 7.26, 26.38], [1.18, 8.6, 27.57], [3.7, 9.68, 27.83], [-7.85, 7.98, 6.58], [2.75, 3.09, 7.83], [-1.53, 12.18, 7.54], [-3.16, 7.31, 8.46], [-4.62, 9.44, 9.19], [6.48, 4.86, 9.83], [-8.07, 6.78, 10.61], [-6.36, 8.86, 11.28], [-1.58, 11.0, 12.13], [3.17, 6.21, 12.71], [-4.62, 8.28, 13.42], [-3.17, 10.35, 14.12], [4.75, 5.56, 14.7], [-6.34, 7.69, 15.52], [1.46, 2.96, 16.22], [3.17, 5.03, 16.92], [-4.75, 7.16, 17.73], [-3.17, 9.17, 18.32], [4.88, 4.44, 19.02], [6.34, 6.51, 19.72], [1.58, 1.72, 20.31], [3.17, 3.84, 21.13], [7.79, 5.91, 21.83], [-3.17, 7.98, 22.53], [-4.69, 10.16, 23.28], [6.42, 5.31, 23.97], [-7.75, 7.39, 24.56], [3.21, 2.7, 25.21], [-1.5, 11.52, 26.02], [-0.25, 0.48, 26.4], [-5.45, 8.81, 27.5], [-3.32, 10.46, 27.72], [4.82, 7.98, 6.58], [-3.58, 3.09, 7.83], [1.63, 5.38, 7.54], [0.0, 0.51, 8.46], [-1.45, 2.64, 9.19], [0.15, 4.86, 9.83], [4.6, 6.78, 10.61], [6.32, 8.86, 11.28], [1.58, 4.2, 12.13], [-3.17, 6.21, 12.71], [-1.46, 1.48, 13.42], [-0.0, 3.55, 14.12], [-1.58, 5.56, 14.7], [6.34, 7.69, 15.52], [4.62, 9.76, 16.22], [-3.17, 5.03, 16.92], [7.92, 7.16, 17.73], [-0.0, 2.37, 18.32], [-1.46, 4.44, 19.02], [-0.0, 6.51, 19.72], [4.75, 8.51, 20.31], [-3.17, 3.84, 21.13], [1.46, 5.91, 21.83], [-0.0, 1.18, 22.53], [-1.55, 3.36, 23.31], [-0.0, 5.35, 23.94], [5.02, 7.45, 24.53], [-3.12, 2.78, 25.32], [1.64, 4.7, 25.87], [3.01, 7.14, 26.27], [-2.17, 1.97, 27.56], [0.25, 3.25, 27.71], [-8.49, 7.4, 46.96], [0.49, 3.24, 47.18], [0.5, 3.24, 44.43], [-8.48, 7.39, 44.31], [-8.48, 7.4, 41.6], [0.49, 3.24, 41.6], [0.49, 3.24, 38.84], [-8.48, 7.4, 38.84], [-8.48, 7.4, 36.09], [0.49, 3.24, 36.09], [0.49, 3.24, 33.35], [-8.5, 7.41, 33.39], [3.17, 3.61, 30.67], [0.55, 3.22, 30.41], [-1.09, 11.17, 46.96], [7.88, 7.02, 47.18], [7.89, 7.02, 44.43], [-1.09, 11.17, 44.31], [-1.09, 11.17, 41.6], [7.89, 7.02, 41.6], [7.89, 7.02, 38.84], [-1.09, 11.17, 38.84], [-1.09, 11.17, 36.09], [7.89, 7.02, 36.09], [7.88, 7.03, 33.3], [-1.1, 11.18, 33.4], [-8.49, 7.38, 30.77], [7.89, 6.98, 30.59], [-3.21, 8.15, 46.96], [-3.73, 10.79, 47.18], [-3.73, 10.8, 44.43], [-3.2, 8.15, 44.31], [-3.2, 8.15, 41.6], [-3.73, 10.8, 41.6], [-3.73, 10.8, 38.84], [-3.2, 8.15, 38.84], [-3.2, 8.15, 36.09], [-3.73, 10.8, 36.09], [-3.73, 10.79, 33.35], [-3.21, 8.15, 33.4], [-1.05, 11.18, 30.78], [-3.69, 10.81, 30.46], [-2.15, 2.86, 46.96], [-2.68, 5.51, 47.18], [-2.67, 5.51, 44.43], [-2.15, 2.86, 44.31], [-2.15, 2.86, 41.6], [-2.67, 5.51, 41.6], [-2.67, 5.51, 38.84], [-2.15, 2.86, 38.84], [-2.15, 2.86, 36.09], [-2.67, 5.51, 36.09], [-2.67, 5.49, 33.25], [-2.16, 2.87, 33.26], [-0.04, 5.92, 30.72], [-2.67, 5.51, 30.42], [5.24, 6.64, 46.96], [4.72, 9.28, 47.18], [4.72, 9.29, 44.43], [5.25, 6.64, 44.31], [5.25, 6.64, 41.6], [4.72, 9.28, 41.6], [4.72, 9.28, 38.84], [5.25, 6.64, 38.84], [5.25, 6.64, 36.09], [4.72, 9.28, 36.09], [4.71, 9.29, 33.36], [5.23, 6.65, 33.34], [-2.16, 2.86, 30.51], [4.66, 9.31, 30.37], [3.13, 3.62, 46.96], [2.6, 6.26, 47.18], [2.61, 6.26, 44.43], [3.14, 3.62, 44.31], [3.14, 3.62, 41.6], [2.61, 6.26, 41.6], [2.61, 6.26, 38.84], [3.14, 3.62, 38.84], [3.14, 3.62, 36.09], [2.61, 6.26, 36.09], [2.6, 6.27, 33.24], [3.14, 3.64, 33.34], [5.24, 6.66, 30.71], [2.61, 6.25, 30.46], [-5.32, 5.13, 46.96], [-5.85, 7.77, 47.18], [-5.84, 7.78, 44.43], [-5.31, 5.13, 44.31], [-5.32, 5.13, 41.6], [-5.84, 7.77, 41.6], [-5.84, 7.77, 38.84], [-5.32, 5.13, 38.84], [-5.32, 5.13, 36.09], [-5.84, 7.77, 36.09], [-5.84, 7.77, 33.37], [-5.3, 5.09, 33.37], [-3.22, 8.12, 30.77], [-5.84, 7.74, 30.73], [2.08, 8.91, 46.96], [1.55, 11.55, 47.18], [1.55, 11.55, 44.43], [2.08, 8.91, 44.31], [2.08, 8.91, 41.6], [1.55, 11.55, 41.6], [1.55, 11.55, 38.84], [2.08, 8.91, 38.84], [2.08, 8.91, 36.09], [1.55, 11.55, 36.09], [1.56, 11.55, 33.26], [2.08, 8.9, 33.32], [-5.32, 5.14, 30.74], [1.54, 11.59, 30.48], [-0.04, 5.89, 46.96], [-0.57, 8.53, 47.18], [-0.56, 8.53, 44.43], [-0.03, 5.88, 44.31], [-0.03, 5.89, 41.6], [-0.56, 8.53, 41.6], [-0.56, 8.53, 38.84], [-0.03, 5.89, 38.84], [-0.03, 5.89, 36.09], [-0.56, 8.53, 36.09], [-0.57, 8.53, 33.34], [-0.03, 5.85, 33.35], [2.0, 8.92, 30.6], [-0.64, 8.54, 30.66]], "relaxed_positions_A": [[-1.51, 7.98, 6.58], [-0.42, 9.89, 7.83], [-4.7, 5.38, 7.54], [3.17, 7.31, 8.46], [1.71, 9.44, 9.19], [-6.19, 4.86, 9.83], [-1.74, 6.78, 10.61], [-0.02, 8.86, 11.28], [-4.75, 4.2, 12.13], [0.0, 13.01, 12.71], [1.71, 8.28, 13.42], [3.17, 10.35, 14.12], [1.58, 12.36, 14.7], [0.0, 7.69, 15.52], [-1.71, 9.76, 16.22], [0.0, 11.83, 16.92], [1.58, 7.16, 17.73], [3.17, 9.17, 18.32], [1.71, 11.24, 19.02], [-6.34, 6.51, 19.72], [-1.58, 8.51, 20.31], [0.0, 10.64, 21.13], [-4.88, 5.91, 21.83], [3.17, 7.98, 22.53], [1.59, 10.11, 23.35], [-6.32, 5.29, 23.95], [-1.44, 7.46, 24.66], [0.12, 9.48, 25.42], [-4.76, 4.72, 26.01], [-3.53, 7.27, 26.39], [1.19, 8.58, 27.58], [3.68, 9.68, 27.8], [-7.85, 7.98, 6.58], [2.75, 3.09, 7.83], [-1.53, 12.18, 7.54], [-3.16, 7.31, 8.46], [-4.62, 9.44, 9.19], [6.48, 4.86, 9.83], [-8.07, 6.78, 10.61], [-6.36, 8.86, 11.28], [-1.58, 11.0, 12.13], [3.17, 6.21, 12.71], [-4.62, 8.28, 13.42], [-3.17, 10.35, 14.12], [4.75, 5.56, 14.7], [-6.34, 7.69, 15.52], [1.46, 2.96, 16.22], [3.17, 5.03, 16.92], [-4.75, 7.16, 17.73], [-3.17, 9.17, 18.32], [4.88, 4.44, 19.02], [6.34, 6.51, 19.72], [1.58, 1.72, 20.31], [3.17, 3.84, 21.13], [7.79, 5.91, 21.83], [-3.17, 7.98, 22.53], [-4.68, 10.17, 23.28], [6.43, 5.31, 23.98], [-7.75, 7.41, 24.56], [3.22, 2.71, 25.22], [-1.47, 11.53, 26.03], [-0.24, 0.5, 26.38], [-5.44, 8.83, 27.52], [-3.3, 10.44, 27.69], [4.82, 7.98, 6.58], [-3.58, 3.09, 7.83], [1.63, 5.38, 7.54], [0.0, 0.51, 8.46], [-1.45, 2.64, 9.19], [0.15, 4.86, 9.83], [4.6, 6.78, 10.61], [6.32, 8.86, 11.28], [1.58, 4.2, 12.13], [-3.17, 6.21, 12.71], [-1.46, 1.48, 13.42], [0.0, 3.55, 14.12], [-1.58, 5.56, 14.7], [6.34, 7.69, 15.52], [4.62, 9.76, 16.22], [-3.17, 5.03, 16.92], [7.92, 7.16, 17.73], [0.0, 2.37, 18.32], [-1.46, 4.44, 19.02], [0.0, 6.51, 19.72], [4.75, 8.51, 20.31], [-3.17, 3.84, 21.13], [1.46, 5.91, 21.83], [0.0, 1.18, 22.53], [-1.55, 3.36, 23.32], [-0.01, 5.36, 23.94], [5.02, 7.45, 24.53], [-3.11, 2.78, 25.33], [1.63, 4.71, 25.89], [3.02, 7.13, 26.26], [-2.18, 1.95, 27.57], [0.22, 3.23, 27.67], [-8.49, 7.4, 46.97], [0.49, 3.24, 47.19], [0.49, 3.24, 44.44], [-8.49, 7.39, 44.32], [-8.49, 7.39, 41.61], [0.49, 3.24, 41.61], [0.49, 3.24, 38.86], [-8.49, 7.39, 38.86], [-8.49, 7.39, 36.1], [0.49, 3.24, 36.1], [0.49, 3.24, 33.32], [-8.5, 7.41, 33.41], [3.18, 3.59, 30.64], [0.55, 3.23, 30.42], [-1.1, 11.17, 46.97], [7.88, 7.02, 47.19], [7.89, 7.02, 44.44], [-1.09, 11.17, 44.32], [-1.09, 11.17, 41.61], [7.88, 7.02, 41.61], [7.88, 7.02, 38.86], [-1.09, 11.17, 38.86], [-1.09, 11.17, 36.1], [7.88, 7.02, 36.1], [7.88, 7.03, 33.3], [-1.09, 11.18, 33.41], [-8.48, 7.39, 30.77], [7.9, 6.98, 30.61], [-3.21, 8.15, 46.97], [-3.74, 10.79, 47.19], [-3.73, 10.79, 44.44], [-3.21, 8.15, 44.32], [-3.21, 8.15, 41.61], [-3.74, 10.79, 41.61], [-3.74, 10.79, 38.86], [-3.21, 8.15, 38.86], [-3.21, 8.15, 36.1], [-3.74, 10.79, 36.1], [-3.73, 10.79, 33.32], [-3.21, 8.15, 33.41], [-1.05, 11.18, 30.77], [-3.69, 10.82, 30.48], [-2.15, 2.86, 46.97], [-2.68, 5.5, 47.19], [-2.68, 5.51, 44.44], [-2.15, 2.86, 44.32], [-2.15, 2.86, 41.61], [-2.68, 5.51, 41.61], [-2.68, 5.51, 38.86], [-2.15, 2.86, 38.86], [-2.15, 2.86, 36.1], [-2.68, 5.51, 36.1], [-2.67, 5.5, 33.22], [-2.16, 2.87, 33.27], [-0.03, 5.92, 30.7], [-2.67, 5.51, 30.43], [5.24, 6.64, 46.97], [4.71, 9.28, 47.19], [4.72, 9.28, 44.44], [5.24, 6.64, 44.32], [5.24, 6.64, 41.61], [4.72, 9.28, 41.61], [4.72, 9.28, 38.86], [5.24, 6.64, 38.86], [5.24, 6.64, 36.1], [4.72, 9.28, 36.1], [4.71, 9.28, 33.33], [5.23, 6.65, 33.35], [-2.15, 2.86, 30.48], [4.66, 9.31, 30.38], [3.13, 3.62, 46.97], [2.6, 6.26, 47.19], [2.6, 6.26, 44.44], [3.13, 3.62, 44.32], [3.13, 3.62, 41.61], [2.6, 6.26, 41.61], [2.6, 6.26, 38.86], [3.13, 3.62, 38.86], [3.13, 3.62, 36.1], [2.6, 6.26, 36.1], [2.6, 6.27, 33.22], [3.14, 3.64, 33.35], [5.24, 6.67, 30.71], [2.62, 6.24, 30.46], [-5.32, 5.13, 46.97], [-5.85, 7.77, 47.19], [-5.85, 7.77, 44.44], [-5.32, 5.13, 44.32], [-5.32, 5.13, 41.61], [-5.85, 7.77, 41.61], [-5.85, 7.77, 38.86], [-5.32, 5.13, 38.86], [-5.32, 5.13, 36.1], [-5.85, 7.77, 36.1], [-5.85, 7.77, 33.38], [-5.3, 5.09, 33.38], [-3.23, 8.12, 30.76], [-5.84, 7.73, 30.75], [2.07, 8.91, 46.97], [1.54, 11.55, 47.19], [1.55, 11.55, 44.44], [2.08, 8.9, 44.32], [2.07, 8.9, 41.61], [1.55, 11.55, 41.61], [1.55, 11.55, 38.86], [2.07, 8.9, 38.86], [2.07, 8.9, 36.1], [1.55, 11.55, 36.1], [1.55, 11.54, 33.25], [2.08, 8.9, 33.32], [-5.31, 5.14, 30.74], [1.55, 11.59, 30.49], [-0.04, 5.88, 46.97], [-0.57, 8.53, 47.19], [-0.56, 8.53, 44.44], [-0.04, 5.88, 44.32], [-0.04, 5.88, 41.61], [-0.57, 8.53, 41.61], [-0.57, 8.53, 38.86], [-0.04, 5.88, 38.86], [-0.04, 5.88, 36.1], [-0.57, 8.53, 36.1], [-0.57, 8.53, 33.34], [-0.03, 5.86, 33.35], [2.0, 8.92, 30.56], [-0.65, 8.54, 30.67]], "largest_force_eV_per_A": 0.049}, "notes_on_the_results": {"warnings": ["The joined cell has rearranged, moving an atom of Ag in AgAlTe₂ by 1.4 Å, and another search could end elsewhere.", "Alone, the slab of AgAlTe₂ has rearranged, moving an atom of Ag by 1.3 Å. Its bare levels are that slab's, and the work is measured against it."]}, "run_times": ["structure search with the learned potential PET-MAD and D3 (222 atoms): 272 s on 16 vCPUs (Intel Xeon).", "r²SCAN+rVV10 potentials and edges of a bulk crystal in our DFT code, 2 runs (2 to 8 atoms): 5 s each on 16 vCPUs (AMD EPYC).", "HSE06 band edges of a bulk crystal in our DFT code, 2 runs (2 to 8 atoms): 6 to 17 s each on 16 vCPUs (AMD EPYC).", "r²SCAN+rVV10 relaxation of a slab in our DFT code, 5 runs (96 to 222 atoms): 133 to 1,511 s each on 16 vCPUs (AMD EPYC, Intel Xeon).", "r²SCAN+rVV10 single point of a slab in our DFT code, 5 runs (96 to 222 atoms): 55 to 681 s each on 16 vCPUs (AMD EPYC, Intel Xeon)."]}